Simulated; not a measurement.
{"formula": "NaPdPb", "space_group": "Fmmm", "property": "plasma frequency and Fermi velocity", "method": {"name": "r²SCAN", "program": "The DFT code and BoltzTraP2 26.3.1", "known_error": "In our tests on 28 metals, its plasma frequencies missed the measured ones by 13% in the median and were mostly too high, most of all in the magnets Fe and FeSn, at 1.7 and 2.6 times the measured."}, "notes": ["BoltzTraP2 interpolated the bands from 1807 irreducible k-points. The sums over the Fermi surface are at 300 K, without spin–orbit coupling. The plasma frequency is Drude's, unscreened. All electrons are taken to have one mean free path λ, which isn't calculated. Correlations that make electrons heavier are left out."], "caution": "The crystal's structure or ground state is in some doubt; see the notes after the results.", "structure": {"cell": {"a": 5.734, "b": 9.082, "c": 10.289}, "sites": [["Na", "8h", 0, 0.1727, 0], ["Pd", "8f", 0.25, 0.25, 0.25], ["Pb", "8i", 0, 0, 0.3365]], "relaxed_in": "r²SCAN", "starting_structure": "a guess, made by putting other elements into another crystal's structure, and relaxing or resizing it with learned potentials"}, "values": {"plasma_frequency_eV": 4.53, "rms_fermi_velocity_1e5_m_per_s": 6.61, "resistivity_times_mean_free_path_1e-16_ohm_m2": 17.3, "lowest_plasma_frequency_eV": 3.5, "highest_plasma_frequency_eV": 5.68, "resistivity_times_mean_free_path_along_best_axis_1e-16_ohm_m2": 12.1, "resistivity_times_mean_free_path_along_worst_axis_1e-16_ohm_m2": 24.7}, "ground_state": {"method": "r²SCAN", "program": "dft", "energy_above_hull_meV_per_atom": 0, "magnetic_order": "none"}, "notes_on_the_results": {"notes": ["The plasma frequency is 5.68 eV along b, 4.12 along c and 3.50 along a, with a root mean square of 4.53. On their own k-mesh, these sums have 0.40 states per eV and atom at the Fermi level.", "The resistivity times λ is 12.1 × 10⁻¹⁶ Ω m² along b, 19.8 along c and 24.7 along a, with a harmonic mean of 17.3.", "The remaining notes are on the crystal's structure and ground state.", "Learned potentials relaxed some other structures of this formula and put them higher, and DFT didn't calculate them, so one may still be lower."]}, "run_times": {"this_property": ["r²SCAN single point with band energies (6 atoms, 360 k-points, bands at 106 k-points): 26 s on 4 vCPUs (Intel Xeon).", "r²SCAN single point with band energies, 6 runs (6 atoms, 360 k-points): from 11 s (bands at 320 k-points) to 28 s (bands at 1,807 k-points) on 16 vCPUs (Intel Xeon), summing to 99 s.", "BoltzTraP2, band interpolation and Boltzmann transport, 4 runs (6 atoms): from 6 s (2 bands, 106 irreducible k-points) to 26 s (3 bands, 1,807 irreducible k-points) on 4 vCPUs (Intel Xeon), summing to 57 s.", "Together these used 32 vCPU-minutes."]}}